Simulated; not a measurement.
{"formula": "V3S2", "space_group": "I4/mmm", "property": "phonon-limited electrical resistivity", "method": {"name": "An attempt at harmonic phonons and their coupling to the electrons by linear response in r²SCAN, without spin–orbit coupling, and then at the Boltzmann equation, whose result our own script scales to the converged plasma energy", "program": "dft", "known_error": "In our tests it gave 0.35 to 1.6 times the measured resistivities of 37 compounds, and typically 0.85 times."}, "notes": ["Spin fluctuations are left out, and if they are strong here they would add to the resistivity.", "The second relaxation and the linear response have no dispersion forces.", "The remaining notes are on the crystal's structure and ground state.", "r²SCAN+rVV10 can give a metal moments that are too large, or that the real one lacks, and can choose the wrong order."], "caution": "Some of these results are doubtful; see the notes after them.", "structure": {"cell": {"a": 3.115, "c": 15.376}, "sites": [["V", "2a", 0, 0, 0], ["V", "4e", 0, 0, 0.4011], ["S", "4e", 0, 0, 0.1603]], "relaxed_in": "r²SCAN+rVV10", "starting_structure": "a guess, made by putting other elements into a known structure and scaling its cell"}, "values": {"resistivity_300K_microohm_cm": null}, "ground_state": {"method": "r²SCAN+rVV10", "program": "dft", "energy_above_hull_meV_per_atom": 211, "magnetic_order": "antiferromagnetic", "kind_of_order_is_decided_in_this_method": false}, "notes_on_the_results": {"notes": ["No value is given. The ground state has moments, which a run in PBEsol didn't keep, and this calculation is of the crystal without them.", "The run's numbers follow all the same. They may be far off.", "The DFT code relaxed the crystal again in r²SCAN, where its volume is 1.5% larger, its cell's proportions change by 4% and its atoms move by up to 0.10 Å. Linear response gave its harmonic phonons and their coupling to the electrons, on a mesh that stands for a supercell 14 Å wide. The electrons' smearing of 0.4 eV, with which the phonons were calculated, can hide a weak charge-density wave. For the sums over the Fermi surface, the phonons and their coupling were interpolated onto a much denser mesh.", "By the Boltzmann equation, phonons give a perfect crystal 41.0 μΩ cm at 300 K, as the inverse of its mean conductivity. It is 28.6 in the plane of a and b, and 324 along c.", "Carriers, in r²SCAN: a plasma energy of 3.81 eV, 0.61 states per eV per atom at the Fermi level, and a root mean square speed of 0.37 × 10⁶ m/s. The plasma energy is a root mean square over directions. It is 4.58 in the plane of a and b, and 1.22 along c.", "Scattering: λ = 0.53, and λ_tr = 0.60 with each collision counted by how much it turns the current. Half of λ_tr comes from phonons under 25.0 meV. The lifetime, by Drude's formula, is 8.22 fs.", "In μΩ cm, the resistivity is 1207 λ_tr over the square of the plasma energy in eV, times 0.91 for how fully 300 K excites the phonons, and times 0.91 for the rest: the current favours the states that scatter least, and the bands change within kT of the Fermi level. With only the temperature and the phonons' excitation changed, as in Ziman's formula, it rises by 0.392% per K at 300 K, and falls to 4.16 μΩ cm at 77 K, where that formula errs high. Half of the resistivity at 77 K comes from phonons under 21.8 meV.", "The mean free path, weighted by the current, is 3.60 nm. A square wire 8 nm wide along a, the best of three directions at right angles, would have 39.1 μΩ cm, if its walls scatter every electron diffusely. Wires in other directions may differ: in our two tests on cubic metals, they gave up to 7% more in NiAl, and about twice as much in ReO₃.", "By Drude's formula, the resistivity is scaled from the plasma energy on the Fermi surface's mesh to the converged one. The mean free path isn't scaled, and its change with the mesh isn't given. With an eighth of the points on the mesh for the Fermi surface, the resistivity comes out 4% lower, and changes by up to 4% along single directions, and the wire's differs by 3%. The full mesh's density of states is within 3% of the converged one. The phonons' own mesh wasn't refined. The phonons were calculated directly at none of the wavevectors that would double the primitive cell, so an instability there could be missed.", "The remaining notes are on the crystal's structure and ground state.", "The magnetic order is undecided, since the lowest states are too close to rank with confidence."]}, "run_times": {"this_property": ["r²SCAN single point (5 atoms, 128 k-points): 4 s on 4 vCPUs (AMD EPYC).", "r²SCAN relaxation, 2 runs (5 atoms): 9 s (576 k-points, 7 steps) and 9 s (1,152 k-points, 3 steps) on 4 vCPUs (AMD EPYC).", "r²SCAN DFPT electron–phonon coupling with its ground state, Boltzmann resistivity and Eliashberg equations (5 atoms, 200 k-points, 25-point q-mesh, 5,400-point fine k- and q-mesh): 21 min on 16 vCPUs (AMD EPYC).", "Together these used 5.5 vCPU-hours."]}}